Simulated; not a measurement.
{"series": "Reactions of Hf(N(CH3)2)4 in the gas: abstraction at C–H", "what_changes": "the other molecule", "about": "These values are gathered from the members' own records, and the series may have further members that aren't given here. A pair of members is compared in the methods that have both. The methods disagree on it if two put it in opposite orders, each by more than any stated margin, and it's otherwise too close to tell if one is within that margin. Signs are counted likewise. A percentage is null where the mean size is within the margin. Agreement between methods doesn't show that they're right.", "quantities": [{"quantity": "the reaction's enthalpy at 298 K, in kJ/mol", "methods_and_checks": ["Single points in def2-TZVPD in PySCF, on ωB97X-D3(BJ) structures (or in a few cases ωB97X-V's) that the learned potential OrbMol-v2 proposed, with harmonic thermal terms. Each is one reaction of free molecules in the gas, which was listed by rule, and the pair may react faster in another way. Against measurements on small molecules, ωB97M-V missed three of our five marks. Its reaction enthalpies are off by 7 kJ/mol on average (8%) in 27 cases with no transition metal, which passed, and by 20 (24%) in 14 with one, which missed. Its 16 rates of abstraction are off threefold on average, which passed. Its 12 other rates are off twentyfold, and their changes between like cases by 106%, which missed. The worst are its only two of transition metals: Ti(NMe2)4 with NH3 is ten million times too slow, for no known reason, and Fe(CO)4 with H2, which changes spin, 20,000 times too fast. Its 20 activation energies are off by 7 kJ/mol (42%), which missed. In that order CCSD(T), which lacks that Ti case, is off by 6%, 16%, elevenfold, eightfold and 21%. Four more cases have no calculated rate. Nearly all the rates are of silanes and germanes, and none is of Mo, W, Ru, Rh or Ir, nor of an exchange between centres, a silylation, an addition to an oxo or a transfer of O."], "members": [{"member": "Hf(N(CH3)2)4 + CH3 → Hf(CH3NCH2)(N(CH3)2)3 + CH4", "ωB97M-V": -67.3, "PW6B95-D3(BJ)": -74.3, "PBE0-D3(BJ)": -67.1, "r²SCAN-D4": -65.2}, {"member": "Hf(N(CH3)2)4 + H → Hf(CH3NCH2)(N(CH3)2)3 + H2", "ωB97M-V": -59.7, "PW6B95-D3(BJ)": -66.1, "PBE0-D3(BJ)": -56.0, "r²SCAN-D4": -74.0}, {"member": "Hf(N(CH3)2)4 + OH → Hf(CH3NCH2)(N(CH3)2)3 + H2O", "note": "Its own record has doubts.", "ωB97M-V": -118.2, "PW6B95-D3(BJ)": -121.5, "PBE0-D3(BJ)": -118.8, "r²SCAN-D4": -123.6}], "agreement": {"margin": 4.0, "all methods": {"on_each_member's_sign": {"agree": 3, "disagree": 0}, "on_each_pair's_order": {"agree": 2, "disagree": 1}}, "PW6B95-D3(BJ) against ωB97M-V": {"on_each_member's_sign": {"agree": 3, "disagree": 0}, "on_each_pair's_order": {"agree": 3, "disagree": 0}, "mean_difference": -5.57, "mean_absolute_difference_as_percent_of_the_mean_size": 6.8, "mean_absolute_difference_in_changes_between_members_as_percent_of_their_mean_size": 6.3}, "PBE0-D3(BJ) against ωB97M-V": {"on_each_member's_sign": {"agree": 3, "disagree": 0}, "on_each_pair's_order": {"agree": 3, "disagree": 0}, "mean_difference": 1.1, "mean_absolute_difference_as_percent_of_the_mean_size": 1.8, "mean_absolute_difference_in_changes_between_members_as_percent_of_their_mean_size": 7.4}, "r²SCAN-D4 against ωB97M-V": {"on_each_member's_sign": {"agree": 3, "disagree": 0}, "on_each_pair's_order": {"agree": 2, "disagree": 1}, "mean_difference": -5.87, "mean_absolute_difference_as_percent_of_the_mean_size": 8.9, "mean_absolute_difference_in_changes_between_members_as_percent_of_their_mean_size": 28.0}}}, {"quantity": "the enthalpy of the fastest path's highest saddle over the free reactants at 298 K, in kJ/mol", "methods_and_checks": ["Single points in def2-TZVPD in PySCF, on ωB97X-D3(BJ) structures (or in a few cases ωB97X-V's) that the learned potential OrbMol-v2 proposed, with harmonic thermal terms. Each is one reaction of free molecules in the gas, which was listed by rule, and the pair may react faster in another way. Against measurements on small molecules, ωB97M-V missed three of our five marks. Its reaction enthalpies are off by 7 kJ/mol on average (8%) in 27 cases with no transition metal, which passed, and by 20 (24%) in 14 with one, which missed. Its 16 rates of abstraction are off threefold on average, which passed. Its 12 other rates are off twentyfold, and their changes between like cases by 106%, which missed. The worst are its only two of transition metals: Ti(NMe2)4 with NH3 is ten million times too slow, for no known reason, and Fe(CO)4 with H2, which changes spin, 20,000 times too fast. Its 20 activation energies are off by 7 kJ/mol (42%), which missed. In that order CCSD(T), which lacks that Ti case, is off by 6%, 16%, elevenfold, eightfold and 21%. Four more cases have no calculated rate. Nearly all the rates are of silanes and germanes, and none is of Mo, W, Ru, Rh or Ir, nor of an exchange between centres, a silylation, an addition to an oxo or a transfer of O."], "members": [{"member": "Hf(N(CH3)2)4 + CH3 → Hf(CH3NCH2)(N(CH3)2)3 + CH4", "ωB97M-V": 32.9, "PW6B95-D3(BJ)": 20.2, "PBE0-D3(BJ)": 15.7, "r²SCAN-D4": 14.6}, {"member": "Hf(N(CH3)2)4 + H → Hf(CH3NCH2)(N(CH3)2)3 + H2", "ωB97M-V": 10.3, "PW6B95-D3(BJ)": -1.2, "PBE0-D3(BJ)": -5.0, "r²SCAN-D4": -21.4}], "agreement": {"margin": 4.0, "all methods": {"on_each_member's_sign": {"agree": 1, "disagree": 1}, "on_each_pair's_order": {"agree": 1, "disagree": 0}}, "PW6B95-D3(BJ) against ωB97M-V": {"on_each_member's_sign": {"agree": 1, "disagree": 0, "too_close_to_tell": 1}, "on_each_pair's_order": {"agree": 1, "disagree": 0}, "mean_difference": -12.1, "mean_absolute_difference_as_percent_of_the_mean_size": 56.0, "mean_absolute_difference_in_changes_between_members_as_percent_of_their_mean_size": 5.3}, "PBE0-D3(BJ) against ωB97M-V": {"on_each_member's_sign": {"agree": 1, "disagree": 1}, "on_each_pair's_order": {"agree": 1, "disagree": 0}, "mean_difference": -16.2, "mean_absolute_difference_as_percent_of_the_mean_size": 75.2, "mean_absolute_difference_in_changes_between_members_as_percent_of_their_mean_size": 8.4}, "r²SCAN-D4 against ωB97M-V": {"on_each_member's_sign": {"agree": 1, "disagree": 1}, "on_each_pair's_order": {"agree": 1, "disagree": 0}, "mean_difference": -25.0, "mean_absolute_difference_as_percent_of_the_mean_size": 115.7, "mean_absolute_difference_in_changes_between_members_as_percent_of_their_mean_size": 59.3}}}]}